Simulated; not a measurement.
{"formula": "Li4Au3F12", "space_group": "Im-3", "property": "magnetic ground state among collinear orders", "method": {"name": "r²SCAN", "program": "dft", "known_error": "On oxides and halides that come out as metals without a U in our tests, it told rightly whether a magnet has a net moment or is an antiferromagnet in 25 of 44, and gave moments to 32 of 38 that have no magnetic order. Its competing phases and elements may have used any of our builds. Put on one zero, their energies agreed within 0.13 meV per atom in nine of ten, but about one magnetic run in fifty ended in another state."}, "notes": ["The moments are spins alone, and a site's is that within a sphere whose radius is about 0.4 of its atom's shortest bond.", "The values with spin–orbit coupling rest on a further run, with no atom moved and the spins started along c. All the others leave it out.", "The polarisation is averaged over about 0.1 eV.", "Without a U, r²SCAN can turn an insulating oxide or halide with moments into a metal.", "r²SCAN can give a metal moments that are too large, or that the real one lacks, and can choose the wrong order."], "caution": "Some of these results are doubtful; see the notes after them.", "values": {"magnetic_order": "ferromagnetic", "kind_of_order_is_decided_in_this_method": false, "net_moment_μB_per_formula_unit": 1.0, "magnetisation_T": 0.051, "site_moments_μB": {"Au": 0.18, "F": 0.03}, "spin_polarisation_at_fermi_level_percent": 100, "whole_band_gap_of_the_insulating_spin_eV": 2.62, "with_spin_orbit": {"sizes_of_spin_moments_μB": {"Au": 0.18}, "net_spin_moment_μB_per_formula_unit": 0.98}, "without_it_on_the_same_k_points": {"sizes_of_spin_moments_μB": {"Au": 0.18}, "net_spin_moment_μB_per_formula_unit": 1.0}, "list_of_orders": [{"order": "parallel spins", "energy_meV_per_magnetic_atom": 0}, {"order": "spins opposed in 2/3 of the Au–Au pairs at 3.84 Å", "energy_meV_per_magnetic_atom": 0.1}, {"order": "spins opposed in all of the Au–Au pairs at 3.84 Å", "energy_meV_per_magnetic_atom": 0.2}, {"order": "spins opposed in 1/3 of the Au–Au pairs at 3.84 Å", "energy_meV_per_magnetic_atom": 0.3}]}, "structure": {"cell": {"a": 7.688}, "sites": [["Li", "8c", 0.25, 0.25, 0.25], ["Au", "6b", 0, 0.5, 0.5], ["F", "24g", 0, 0.1809, 0.3134]], "relaxed_in": "r²SCAN", "starting_structure": "a guess, made by putting other elements into a known structure and scaling its cell"}, "ground_state": {"method": "r²SCAN", "program": "dft", "energy_above_hull_meV_per_atom": 50}, "notes_on_the_results": {"notes": ["By their coarse meshes of k-points, the list's energies can be several meV off.", "The magnetic order is undecided, since the lowest states are too close to rank with confidence. One of them has a net moment of 0.3 μB per formula unit, and the values are for another.", "This is the lowest state found from five collinear starts. The list's distances and energies, per Au, are from rougher runs with fewer k-points, on the structure relaxed from parallel spins. With the full k-points, and relaxed only where that promised a gain, the best other state lies 0.1 meV per Au higher. The list leaves out the state without moments, which lies at +41.", "It is a half-metal, with its gap in the minority spin."]}}